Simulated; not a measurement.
{"formula": "HfTa(AsO4)3", "space_group": "R3c", "property": "elastic stiffness", "method": {"name": "r²SCAN, from the stresses under small strains with the atoms relaxed, at 0 K", "program": "dft", "known_error": "In our tests of r²SCAN on semiconductors and insulators without moments, the bulk modulus was typically 6% from the measured one (167 crystals), and the shear modulus 4%, mostly too high (57)."}, "notes": ["The values leave out spin–orbit coupling.", "The remaining notes are on the crystal's structure and ground state.", "In a wide-gap oxide of Ti, V, Nb, Ta, Mo or W, the gap in r²SCAN is typically 0 to 15% below the measured edge of absorption, by our tests."], "caution": "Some of these results are doubtful; see the notes after them.", "structure": {"cell": {"a": 9.027, "c": 23.809}, "sites": [["Hf", "6a", 0, 0, 0.0026], ["Ta", "6a", 0, 0, 0.2151], ["As", "18b", 0.0588, 0.3837, 0.2764], ["O", "18b", 0.0431, 0.2002, 0.5542], ["O", "18b", 0.0507, 0.196, 0.2624], ["O", "18b", 0.152, 0.469, 0.6232], ["O", "18b", 0.1899, 0.4666, 0.3326]], "relaxed_in": "r²SCAN", "starting_structure": "a guess, made by putting other elements into another crystal's structure, and relaxing or resizing it with learned potentials"}, "values": {"bulk_modulus_GPa": null, "shear_modulus_GPa": null, "young_modulus_GPa": null, "poisson_ratio": null, "elastically_stable": null, "elastic_constants_GPa": null, "density_g_per_cm3": 4.6}, "ground_state": {"method": "r²SCAN", "program": "dft", "energy_above_hull_meV_per_atom": 0, "magnetic_order": "none"}, "notes_on_the_results": {"notes": ["A strain of about 1% moves atoms by up to 0.23 Å, too far for the stresses to be taken as linear in it, so there are no reliable elastic constants. The crystal is very soft along that motion, or unstable. Atoms of the site O1, counting that element's sites in the structure's order, move furthest, one of them roughly along [121], under the strain ε₁ = −1% (x along a and y in the plane of a and b).", "A linear fit to the stresses all the same gives, in GPa, C₁₁ = 132, C₁₂ = 36.1, C₁₃ = 62.1, C₃₃ = 65.0, C₄₄ = 45.2, C₁₄ = −19.2 (atoms relaxed under strains of about 1%, x along a and y in the plane of a and b). Hill's mean of those gives a bulk modulus of 68.4 GPa and a shear modulus of 29.8 GPa. These numbers may be far off, and don't count as results."]}, "run_times": {"this_property": ["r²SCAN relaxation in a fixed cell for the elastic constants, 4 runs (34 atoms, 50 k-points): from 89 s (7 steps) to 1.8 min (10 steps) on 16 vCPUs (AMD EPYC), summing to 6.3 min."]}}